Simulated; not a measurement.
{"material": "R-3 CaSnO₃(0001) on C2/m In₂Si₂O₇(110)", "family": "junctions of semiconductors and insulators", "design": {"substrate": "In2Si2O7", "film": "CaSnO3 R-3", "fit": 1}, "method": "One abrupt interface between two stoichiometric slabs in vacuum, at 0 K, with the film strained to the substrate. Indices are on the axes of each space group's standard setting. Each crystal was relaxed beforehand in r²SCAN+rVV10 in VASP. The learned potential PET-MAD ranked its faces and endings, and with D3 chose the arrangement, and but for magnetic metals and some other magnets set the film's thinning and inner displacements and each slab's far face, which DFT holds as they are. r²SCAN+rVV10 in our DFT code (PAW, 480 eV, dipole correction) relaxed up to 6 Å on each side of the interface, and the same atoms of each slab alone, for up to three pairs of endings. The values are those of the pair with the highest work of separation less the cost of its two cuts, which is the potential's less what the bare slabs gain in DFT. Band edges are those of the unstrained bulk crystals in HSE06, plus any spin–orbit shift from r²SCAN in VASP, lined up by the atoms' potentials in each slab's middle, and followed to the interface along any field there.", "check_against_measurements": {"summary": "The valence offsets were compared with published measurements on 103 pairs, whatever face was measured, and the conduction offsets on 40, many of them derived from measured gaps. They were 0.91 and 0.93 eV off (root mean square). Half of the valence offsets were within 0.38 eV, but 19 missed by over 1 eV, and the worst by 3.9 eV. Sorted afterwards, those with a face that is said to be made neutral by a partly filled plane, or with a warning of a field, did no better than predicting no change, and those with a gap of over 6 eV were about 1.2 eV off. The work and the dipole are unchecked. About a fifth of the library was added after this comparison: most of its magnets, ordered alloys and semimetals, every crystal of over 24 atoms, and those with Pr, Nd or a noble gas.", "properties": {"valence offset": {"bar": "missed, with a mean error in a change of 0.92 eV, against a bar of 0.35 and 1.76 for predicting no change", "least_change_taken_as_resolved": "0.95 eV"}, "conduction offset": {"bar": "missed, with a mean error in a change of 0.70 eV, against a bar of 0.35 and 1.42 for predicting no change", "least_change_taken_as_resolved": "0.95 eV"}}}, "known_limit": "Our DFT code often warns that a k-mesh, which is shifted off Γ, lacks the crystal's symmetry. For 107 bulk crystals with that warning, the HSE06 gaps were within 0.1 eV of VASP's. Its effect on the slabs is untested.", "warnings": ["Nothing tests how far the two crystals would react in time, or whether this interface could be grown. Other faces, endings or oxygen contents can give very different values."], "substrate": {"formula": "In2Si2O7", "space_group": "C2/m", "lattice_lengths_A": [6.643, 8.621, 4.704], "face": "(110)", "cells_in_the_ending": 1, "outer_planes_before_relaxing": "O₂, In at 0.4 Å, Si at 0.9 Å, O at 1.6 Å", "on_the_relaxed_bare_face": "each element's outermost atom lies at a depth of 0.0 Å for O, 0.7 Å for In and 0.9 Å for Si", "hse06_gap_eV": 4.78, "r2scan_rvv10_gap_without_spin_orbit_coupling_eV": 3.6, "spin_orbit_coupling_included": true, "bare_ionisation_energy_eV": 8.75, "bare_electron_affinity_eV": 3.97}, "film": {"formula": "CaSnO3", "space_group": "R-3", "lattice_lengths_A": [5.504, 5.504, 15.254], "face": "(0001)", "cells_in_the_ending": 1, "outer_planes_before_relaxing": "Ca, O₃ at 0.9 Å, Sn at 1.9 Å, Sn at 2.3 Å", "on_the_relaxed_bare_face": "each element's outermost atom lies at a depth of 0.0 Å for Ca, 0.7 Å for O and 1.7 Å for Sn", "note": "The lattice lengths are the unstrained crystal's, and the bare levels the strained film's.", "hse06_gap_eV": 4.8, "r2scan_rvv10_gap_without_spin_orbit_coupling_eV": 3.74, "spin_orbit_coupling_included": true, "bare_ionisation_energy_eV": 4.95, "bare_electron_affinity_eV": 0.15}, "fit": "3 cells of CaSnO₃(0001) on 3 of In₂Si₂O₇(110), with [1-210] along [1-10], in 76.1 Å² and 252 atoms; the film is strained by +1.3% and −4.5% in the plane and +1.6% along its normal", "values": {"valence_offset_eV": 0.54, "conduction_offset_eV": 0.57, "work_of_separation_J_per_m2": 0.9, "shortest_distance_across_A": 2.25, "interface_dipole_eV": -3.25, "alignment": "staggered (type II), with the lower conduction edge in In₂Si₂O₇ and the higher valence edge in CaSnO₃"}, "standard_errors": {}, "definitions": {"valence_offset_eV": "The film's valence edge less the substrate's.", "conduction_offset_eV": "The film's conduction edge less the substrate's.", "work_of_separation_J_per_m2": "The energy to part the interface into two relaxed slabs, with the film still strained.", "shortest_distance_across_A": "The shortest distance between an atom of the substrate and one of the film.", "interface_dipole_eV": "How far joining raises the film's levels against the substrate's, from where a common vacuum level puts them."}, "search": ["the learned potential PET-MAD, with D3's dispersion, relaxed 32 placings, and has a work of separation of 0.89 J/m² for this one", "In₂Si₂O₇ ends, before relaxing and in one cell of its face, in O₂, In at 0.4 Å, Si at 0.9 Å, O at 1.6 Å", "CaSnO₃ ends, before relaxing and in one cell of its face, in Ca, O₃ at 0.9 Å, Sn at 1.9 Å, Sn at 2.3 Å"], "other_endings": [], "bonding": "shortest distance across 2.25 Å (O–In, the film's atom first); contacts within 1.17 times their covalent radii and 0.7 Å of both atoms' shortest: O–In 2.6 per nm² at 2.25–2.32 Å, Ca–O 6.6 per nm² at 2.26–2.49 Å, Ca–Si 1.3 per nm² at 2.92 Å", "structure": {"cell_A": [[-0.734, 5.392, 0.0], [-14.112, 0.0, 0.0], [0.0, 0.0, 53.76]], "symbols": "O O In Si O O O Si In O O O O In Si O O O Si In O O O O In Si O O O Si In O O O O In Si O O O Si In O O O O In Si O O O Si In O O O O In Si O O O Si In O O O O In Si O O O Si In O O O O In Si O O O Si In O O O O In Si O O O Si In O O O O In Si O O O Si In O O O O In Si O O O Si In O O O O In Si O O O Si In O O Ca O O O Sn Sn O O O Ca Ca O O O Sn Sn O O O Ca Ca O O O Sn Sn O O O Ca Ca O O O Sn Sn O O O Ca Ca O O O Sn Sn O O O Ca Ca O O O Sn Sn O O O Ca Ca O O O Sn Sn O O O Ca Ca O O O Sn Sn O O O Ca Ca O O O Sn Sn O O O Ca Ca O O O Sn Sn O O O Ca Ca O O O Sn Sn O O O Ca Ca O O O Sn Sn O O O Ca", "substrate_atoms": 132, "positions_from_the_learned_potential_A": [[-6.76, 0.38, 6.77], [-9.83, 2.64, 6.55], [-8.44, 4.0, 7.24], [-6.02, 1.64, 7.49], [-7.12, 2.64, 8.24], [-5.06, 1.06, 8.67], [-9.1, 4.26, 9.2], [-9.24, 0.08, 9.85], [-7.64, 2.99, 10.31], [-6.54, 4.82, 10.64], [-8.34, 1.05, 10.81], [-6.22, 2.23, 11.86], [-8.81, 3.91, 11.87], [-6.91, 0.28, 12.3], [-5.3, 3.25, 12.75], [-6.22, 4.39, 13.48], [-9.26, 2.39, 13.89], [-7.59, 0.4, 14.3], [-8.51, 1.54, 15.03], [-6.91, 4.51, 15.48], [-5.0, 0.87, 15.91], [-7.59, 2.55, 15.92], [-5.49, 3.73, 17.04], [-7.34, 0.02, 17.05], [-6.17, 1.77, 17.48], [-9.27, 4.75, 17.93], [-9.46, 0.49, 18.66], [-8.52, 3.89, 19.07], [-6.86, 1.9, 19.48], [-7.78, 3.03, 20.21], [-5.44, 0.62, 20.66], [-8.97, 2.37, 21.09], [-6.86, 4.05, 21.1], [-9.43, 5.22, 22.01], [-6.53, 1.51, 22.29], [-5.36, 3.29, 22.68], [-7.77, 0.74, 22.98], [-8.66, 1.85, 23.77], [-7.89, 4.94, 23.91], [-5.81, 3.62, 24.77], [-7.03, 4.59, 25.22], [-9.32, 2.29, 25.65], [-7.97, 3.71, 26.23], [-5.91, 0.57, 25.98], [-2.06, 0.38, 6.77], [-5.12, 2.64, 6.55], [-3.73, 4.0, 7.24], [-1.32, 1.64, 7.49], [-2.42, 2.64, 8.24], [-0.35, 1.06, 8.67], [-4.39, 4.26, 9.2], [-4.53, 0.08, 9.85], [-2.94, 2.99, 10.31], [-1.83, 4.82, 10.64], [-3.64, 1.05, 10.81], [-1.52, 2.23, 11.86], [-4.11, 3.91, 11.87], [-2.2, 0.28, 12.3], [-0.6, 3.25, 12.75], [-1.52, 4.39, 13.48], [-4.55, 2.39, 13.89], [-2.89, 0.4, 14.3], [-3.81, 1.54, 15.03], [-2.2, 4.51, 15.48], [-0.3, 0.87, 15.91], [-2.89, 2.55, 15.92], [-0.78, 3.73, 17.04], [-2.64, 0.02, 17.05], [-1.47, 1.77, 17.48], [-4.57, 4.75, 17.93], [-4.75, 0.49, 18.66], [-3.82, 3.89, 19.07], [-2.15, 1.9, 19.48], [-3.08, 3.03, 20.21], [-0.73, 0.62, 20.66], [-4.27, 2.37, 21.09], [-2.15, 4.05, 21.1], [-4.77, 5.26, 22.19], [-1.86, 1.48, 22.35], [-0.69, 3.29, 22.65], [-3.13, 0.84, 23.14], [-4.0, 2.0, 23.91], [-3.36, 5.21, 24.29], [-1.19, 3.76, 24.65], [-2.3, 4.71, 25.4], [-4.63, 2.26, 25.99], [-3.05, 3.62, 26.36], [-0.83, 0.55, 26.12], [-11.47, 0.38, 6.77], [-0.42, 2.64, 6.55], [-13.14, 4.0, 7.24], [-10.72, 1.64, 7.49], [-11.82, 2.64, 8.24], [-9.76, 1.06, 8.67], [-13.8, 4.26, 9.2], [-13.94, 0.08, 9.85], [-12.35, 2.99, 10.31], [-11.24, 4.82, 10.64], [-13.05, 1.05, 10.81], [-10.93, 2.23, 11.86], [-13.51, 3.91, 11.87], [-11.61, 0.28, 12.3], [-10.0, 3.25, 12.75], [-10.93, 4.39, 13.48], [-13.96, 2.39, 13.89], [-12.3, 0.4, 14.3], [-13.22, 1.54, 15.03], [-11.61, 4.51, 15.48], [-9.71, 0.87, 15.91], [-12.3, 2.55, 15.92], [-10.19, 3.73, 17.04], [-12.05, 0.02, 17.05], [-10.88, 1.77, 17.48], [-13.97, 4.75, 17.93], [-14.16, 0.49, 18.66], [-13.23, 3.89, 19.07], [-11.56, 1.9, 19.48], [-12.48, 3.03, 20.21], [-10.14, 0.62, 20.66], [-13.68, 2.37, 21.09], [-11.56, 4.05, 21.1], [-14.16, 5.27, 22.17], [-11.26, 1.48, 22.37], [-10.13, 3.3, 22.58], [-12.56, 0.85, 23.15], [-13.42, 2.02, 23.88], [-12.72, 5.18, 24.26], [-10.5, 3.75, 24.63], [-11.71, 4.62, 25.37], [-14.28, 2.47, 25.94], [-12.45, 3.5, 26.3], [-10.38, 0.57, 26.16], [-11.7, 1.69, 47.21], [-10.22, 3.09, 46.47], [-12.21, 5.07, 46.46], [-8.7, 0.52, 46.5], [-8.7, 2.26, 45.43], [-10.6, 4.71, 45.23], [-9.09, 3.87, 44.13], [-7.12, 1.91, 44.14], [-9.86, 1.08, 44.14], [-11.81, 1.67, 43.15], [-8.72, 2.34, 42.3], [-11.44, 0.16, 41.33], [-8.42, 0.31, 41.32], [-10.67, 2.9, 41.33], [-10.64, 4.69, 40.33], [-11.81, 1.74, 39.97], [-10.27, 0.87, 38.97], [-9.08, 4.33, 38.98], [-11.78, 3.53, 38.96], [-8.78, 2.29, 37.99], [-10.61, 4.74, 37.14], [-8.39, 0.76, 36.16], [-10.31, 2.7, 36.15], [-7.61, 3.5, 36.17], [-7.58, 5.29, 35.16], [-8.75, 2.34, 34.8], [-7.21, 1.47, 33.8], [-10.24, 1.33, 33.81], [-8.72, 4.13, 33.8], [-10.69, 4.72, 32.94], [-11.8, 1.82, 31.91], [-10.21, 3.23, 31.27], [-12.36, 5.08, 31.17], [-8.84, 0.59, 31.2], [-8.84, 2.33, 30.09], [-10.71, 4.77, 29.9], [-9.23, 3.93, 28.86], [-7.33, 1.91, 28.79], [-10.06, 1.14, 28.93], [-7.86, 5.32, 27.92], [-7.48, 5.28, 47.21], [-5.27, 1.29, 46.47], [-7.26, 3.27, 46.46], [-4.48, 4.12, 46.5], [-3.75, 0.47, 45.43], [-5.65, 2.91, 45.23], [-4.14, 2.07, 44.13], [-2.17, 0.11, 44.14], [-5.65, 4.68, 44.14], [-7.59, 5.27, 43.15], [-3.77, 0.54, 42.3], [-7.23, 3.76, 41.33], [-4.2, 3.9, 41.32], [-5.72, 1.1, 41.33], [-5.69, 2.89, 40.33], [-7.59, 5.34, 39.97], [-6.05, 4.47, 38.97], [-4.13, 2.53, 38.98], [-6.83, 1.73, 38.96], [-3.83, 0.49, 37.99], [-5.67, 2.94, 37.14], [-4.17, 4.36, 36.16], [-5.36, 0.91, 36.15], [-2.67, 1.7, 36.17], [-2.64, 3.49, 35.16], [-3.8, 0.54, 34.8], [-3.0, 5.07, 33.8], [-6.02, 4.92, 33.81], [-3.77, 2.33, 33.8], [-5.75, 2.88, 32.81], [-7.59, 5.37, 31.96], [-5.29, 1.37, 30.9], [-7.25, 3.32, 31.09], [-4.42, 4.09, 30.72], [-3.9, 0.51, 29.68], [-5.83, 2.95, 29.62], [-4.5, 2.09, 28.24], [-2.29, 0.23, 28.49], [-5.89, 4.68, 28.62], [-2.7, 3.46, 28.57], [-2.53, 3.48, 47.21], [-1.06, 4.88, 46.47], [-2.31, 1.48, 46.46], [-13.64, 2.32, 46.5], [-13.65, 4.06, 45.43], [-0.7, 1.11, 45.23], [-13.3, 0.27, 44.13], [-12.07, 3.71, 44.14], [-0.7, 2.88, 44.14], [-2.64, 3.47, 43.15], [-13.67, 4.14, 42.3], [-2.28, 1.96, 41.33], [-13.37, 2.1, 41.32], [-1.51, 4.7, 41.33], [-0.74, 1.09, 40.33], [-2.64, 3.54, 39.97], [-1.1, 2.67, 38.97], [-13.29, 0.73, 38.98], [-2.61, 5.32, 38.96], [-13.73, 4.09, 37.99], [-0.72, 1.14, 37.14], [-13.34, 2.56, 36.16], [-1.15, 4.5, 36.15], [-12.56, 5.3, 36.17], [-11.8, 1.69, 35.16], [-13.7, 4.14, 34.8], [-12.16, 3.27, 33.8], [-1.08, 3.13, 33.81], [-12.94, 0.53, 33.8], [-0.75, 1.07, 32.77], [-2.67, 3.5, 31.99], [-1.32, 4.85, 30.8], [-2.44, 1.77, 30.57], [-13.9, 2.28, 30.95], [-13.7, 4.07, 29.94], [-0.77, 1.11, 29.48], [-13.26, 0.25, 28.68], [-12.02, 3.49, 29.07], [-0.55, 2.76, 28.24], [-11.83, 1.71, 27.83]], "relaxed_positions_A": [[-6.76, 0.38, 6.77], [-9.83, 2.64, 6.55], [-8.44, 4.0, 7.24], [-6.02, 1.64, 7.49], [-7.12, 2.64, 8.24], [-5.06, 1.06, 8.67], [-9.1, 4.26, 9.2], [-9.24, 0.08, 9.85], [-7.64, 2.99, 10.31], [-6.54, 4.82, 10.64], [-8.34, 1.05, 10.81], [-6.22, 2.23, 11.86], [-8.81, 3.91, 11.87], [-6.91, 0.28, 12.3], [-5.3, 3.25, 12.75], [-6.22, 4.39, 13.48], [-9.26, 2.39, 13.89], [-7.59, 0.4, 14.3], [-8.51, 1.54, 15.03], [-6.91, 4.51, 15.48], [-5.0, 0.87, 15.91], [-7.59, 2.55, 15.92], [-5.49, 3.73, 17.04], [-7.34, 0.02, 17.05], [-6.17, 1.77, 17.48], [-9.27, 4.75, 17.93], [-9.46, 0.49, 18.66], [-8.52, 3.89, 19.07], [-6.86, 1.9, 19.48], [-7.78, 3.03, 20.21], [-5.44, 0.62, 20.66], [-8.97, 2.37, 21.09], [-6.86, 4.05, 21.1], [-9.43, 5.22, 22.0], [-6.54, 1.52, 22.28], [-5.36, 3.29, 22.68], [-7.76, 0.74, 22.99], [-8.65, 1.84, 23.79], [-7.87, 4.93, 23.88], [-5.8, 3.61, 24.77], [-7.02, 4.59, 25.21], [-9.3, 2.28, 25.68], [-7.97, 3.72, 26.22], [-5.91, 0.58, 25.96], [-2.06, 0.38, 6.77], [-5.12, 2.64, 6.55], [-3.73, 4.0, 7.24], [-1.32, 1.64, 7.49], [-2.42, 2.64, 8.24], [-0.35, 1.06, 8.67], [-4.39, 4.26, 9.2], [-4.53, 0.08, 9.85], [-2.94, 2.99, 10.31], [-1.83, 4.82, 10.64], [-3.64, 1.05, 10.81], [-1.52, 2.23, 11.86], [-4.11, 3.91, 11.87], [-2.2, 0.28, 12.3], [-0.6, 3.25, 12.75], [-1.52, 4.39, 13.48], [-4.55, 2.39, 13.89], [-2.89, 0.4, 14.3], [-3.81, 1.54, 15.03], [-2.2, 4.51, 15.48], [-0.3, 0.87, 15.91], [-2.89, 2.55, 15.92], [-0.78, 3.73, 17.04], [-2.64, 0.02, 17.05], [-1.47, 1.77, 17.48], [-4.57, 4.75, 17.93], [-4.75, 0.49, 18.66], [-3.82, 3.89, 19.07], [-2.15, 1.9, 19.48], [-3.08, 3.03, 20.21], [-0.73, 0.62, 20.66], [-4.27, 2.37, 21.09], [-2.15, 4.05, 21.1], [-4.76, 5.26, 22.16], [-1.86, 1.48, 22.34], [-0.67, 3.29, 22.65], [-3.13, 0.83, 23.13], [-3.99, 1.98, 23.9], [-3.36, 5.16, 24.24], [-1.17, 3.76, 24.65], [-2.31, 4.71, 25.38], [-4.62, 2.25, 25.99], [-3.06, 3.62, 26.35], [-0.88, 0.58, 26.07], [-11.47, 0.38, 6.77], [-0.42, 2.64, 6.55], [-13.14, 4.0, 7.24], [-10.72, 1.64, 7.49], [-11.82, 2.64, 8.24], [-9.76, 1.06, 8.67], [-13.8, 4.26, 9.2], [-13.94, 0.08, 9.85], [-12.35, 2.99, 10.31], [-11.24, 4.82, 10.64], [-13.05, 1.05, 10.81], [-10.93, 2.23, 11.86], [-13.51, 3.91, 11.87], [-11.61, 0.28, 12.3], [-10.0, 3.25, 12.75], [-10.93, 4.39, 13.48], [-13.96, 2.39, 13.89], [-12.3, 0.4, 14.3], [-13.22, 1.54, 15.03], [-11.61, 4.51, 15.48], [-9.71, 0.87, 15.91], [-12.3, 2.55, 15.92], [-10.19, 3.73, 17.04], [-12.05, 0.02, 17.05], [-10.88, 1.77, 17.48], [-13.97, 4.75, 17.93], [-14.16, 0.49, 18.66], [-13.23, 3.89, 19.07], [-11.56, 1.9, 19.48], [-12.48, 3.03, 20.21], [-10.14, 0.62, 20.66], [-13.68, 2.37, 21.09], [-11.56, 4.05, 21.1], [-14.16, 5.27, 22.14], [-11.26, 1.48, 22.35], [-10.12, 3.29, 22.59], [-12.55, 0.84, 23.14], [-13.41, 2.0, 23.88], [-12.7, 5.14, 24.21], [-10.48, 3.75, 24.64], [-11.7, 4.61, 25.35], [-14.28, 2.48, 25.95], [-12.44, 3.5, 26.28], [-10.4, 0.57, 26.12], [-11.69, 1.69, 47.19], [-10.21, 3.09, 46.45], [-12.2, 5.08, 46.44], [-8.69, 0.53, 46.48], [-8.69, 2.27, 45.41], [-10.59, 4.71, 45.21], [-9.08, 3.88, 44.11], [-7.11, 1.92, 44.12], [-9.85, 1.09, 44.12], [-11.8, 1.68, 43.13], [-8.71, 2.35, 42.28], [-11.43, 0.17, 41.31], [-8.41, 0.31, 41.3], [-10.66, 2.91, 41.31], [-10.63, 4.69, 40.31], [-11.8, 1.75, 39.95], [-10.26, 0.88, 38.95], [-9.07, 4.33, 38.96], [-11.77, 3.53, 38.94], [-8.77, 2.3, 37.97], [-10.61, 4.74, 37.12], [-8.38, 0.77, 36.14], [-10.3, 2.71, 36.13], [-7.61, 3.51, 36.15], [-7.58, 5.29, 35.14], [-8.74, 2.35, 34.78], [-7.21, 1.48, 33.78], [-10.23, 1.34, 33.79], [-8.71, 4.13, 33.78], [-10.69, 4.72, 32.92], [-11.8, 1.82, 31.9], [-10.2, 3.23, 31.24], [-12.35, 5.09, 31.13], [-8.83, 0.59, 31.16], [-8.83, 2.33, 30.05], [-10.7, 4.76, 29.88], [-9.25, 3.91, 28.81], [-7.31, 1.92, 28.76], [-10.02, 1.12, 28.88], [-7.86, 5.32, 27.91], [-7.47, 5.29, 47.19], [-5.26, 1.3, 46.45], [-7.25, 3.28, 46.44], [-4.47, 4.12, 46.48], [-3.74, 0.47, 45.41], [-5.64, 2.92, 45.21], [-4.13, 2.08, 44.11], [-2.16, 0.12, 44.12], [-5.64, 4.68, 44.12], [-7.59, 5.28, 43.13], [-3.76, 0.55, 42.28], [-7.22, 3.76, 41.31], [-4.19, 3.91, 41.3], [-5.71, 1.11, 41.31], [-5.68, 2.9, 40.31], [-7.58, 5.34, 39.95], [-6.05, 4.47, 38.95], [-4.12, 2.53, 38.96], [-6.82, 1.74, 38.94], [-3.82, 0.5, 37.97], [-5.66, 2.95, 37.12], [-4.17, 4.36, 36.14], [-5.35, 0.91, 36.13], [-2.66, 1.71, 36.15], [-2.63, 3.5, 35.14], [-3.8, 0.55, 34.78], [-2.99, 5.07, 33.78], [-6.02, 4.93, 33.79], [-3.77, 2.34, 33.78], [-5.75, 2.89, 32.8], [-7.59, 5.37, 31.94], [-5.28, 1.37, 30.87], [-7.24, 3.32, 31.06], [-4.41, 4.1, 30.7], [-3.89, 0.51, 29.66], [-5.82, 2.95, 29.6], [-4.49, 2.08, 28.22], [-2.28, 0.23, 28.47], [-5.88, 4.68, 28.6], [-2.7, 3.46, 28.57], [-2.52, 3.49, 47.19], [-1.05, 4.89, 46.45], [-2.31, 1.48, 46.44], [-13.64, 2.33, 46.48], [-13.64, 4.07, 45.41], [-0.7, 1.12, 45.21], [-13.3, 0.28, 44.11], [-12.06, 3.71, 44.12], [-0.69, 2.89, 44.12], [-2.64, 3.48, 43.13], [-13.66, 4.14, 42.28], [-2.27, 1.97, 41.31], [-13.36, 2.11, 41.3], [-1.5, 4.71, 41.31], [-0.73, 1.1, 40.31], [-2.64, 3.55, 39.95], [-1.1, 2.68, 38.95], [-13.29, 0.74, 38.96], [-2.61, 5.33, 38.94], [-13.72, 4.1, 37.97], [-0.71, 1.15, 37.12], [-13.33, 2.57, 36.14], [-1.14, 4.51, 36.13], [-12.56, 5.3, 36.15], [-11.79, 1.7, 35.14], [-13.69, 4.14, 34.78], [-12.15, 3.28, 33.78], [-1.07, 3.13, 33.79], [-12.93, 0.54, 33.78], [-0.74, 1.08, 32.76], [-2.66, 3.5, 31.98], [-1.3, 4.85, 30.78], [-2.44, 1.77, 30.55], [-13.89, 2.28, 30.93], [-13.69, 4.08, 29.92], [-0.76, 1.11, 29.47], [-13.26, 0.25, 28.66], [-12.01, 3.49, 29.05], [-0.54, 2.76, 28.22], [-11.82, 1.71, 27.82]], "largest_force_eV_per_A": 0.042}, "run_times": ["structure search with the learned potential PET-MAD and D3 (252 atoms): 1,335 s on 16 vCPUs (AMD EPYC).", "r²SCAN+rVV10 potentials and edges of a bulk crystal in our DFT code, 2 runs (10 to 11 atoms): 6 to 7 s each on 16 vCPUs (AMD EPYC).", "HSE06 band edges of a bulk crystal in our DFT code, 2 runs (10 to 11 atoms): 8 to 25 s each on 16 vCPUs (AMD EPYC, Intel Xeon).", "r²SCAN+rVV10 relaxation of a slab in our DFT code, 3 runs (120 to 252 atoms): 106 to 1,639 s each on 16 vCPUs (AMD EPYC).", "r²SCAN+rVV10 single point of a slab in our DFT code, 3 runs (120 to 252 atoms): 71 to 317 s each on 16 vCPUs (AMD EPYC, Intel Xeon)."]}